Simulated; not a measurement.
{"material": "Fm-3m HgF₂(100) on Pa-3 PtAs₂(100)", "family": "junctions of semiconductors and insulators", "design": {"substrate": "PtAs2", "film": "HgF2", "fit": 1}, "method": "One abrupt interface between two stoichiometric slabs in vacuum, at 0 K, with the film strained to the substrate. Indices are on the axes of each space group's standard setting. Each crystal was relaxed beforehand in r²SCAN+rVV10 in VASP. The learned potential PET-MAD ranked its faces and endings, and with D3 chose the arrangement, and but for magnetic metals and some other magnets set the film's thinning and inner displacements and each slab's far face, which DFT holds as they are. r²SCAN+rVV10 in our DFT code (PAW, 480 eV, dipole correction) relaxed up to 6 Å on each side of the interface, and the same atoms of each slab alone, for up to three pairs of endings. The values are those of the pair with the highest work of separation less the cost of its two cuts, which is the potential's less what the bare slabs gain in DFT. Band edges are those of the unstrained bulk crystals in HSE06, plus any spin–orbit shift, lined up by the atoms' potentials in each slab's middle, and followed to the interface along any field there. The spin–orbit shifts of PtAs₂ and HgF₂ are from r²SCAN in VASP.", "check_against_measurements": {"summary": "The valence offsets were compared with published measurements on 103 pairs, whatever face was measured, and the conduction offsets on 40, many of them derived from measured gaps. They were 0.91 and 0.93 eV off (root mean square). Half of the valence offsets were within 0.38 eV, but 19 missed by over 1 eV, and the worst by 3.9 eV. Sorted afterwards, those with a face that is said to be made neutral by a partly filled plane, or with a warning of a field, did no better than predicting no change, and those with a gap of over 6 eV were about 1.2 eV off. The work and the dipole are unchecked. About a fifth of the library was added after this comparison: most of its magnets, ordered alloys and semimetals, every crystal of over 24 atoms, and those with Pr, Nd or a noble gas.", "properties": {"valence offset": {"bar": "missed, with a mean error in a change of 0.92 eV, against a bar of 0.35 and 1.76 for predicting no change", "least_change_taken_as_resolved": "0.95 eV"}, "conduction offset": {"bar": "missed, with a mean error in a change of 0.70 eV, against a bar of 0.35 and 1.42 for predicting no change", "least_change_taken_as_resolved": "0.95 eV"}}}, "known_limit": "Our DFT code often warns that a k-mesh, which is shifted off Γ, lacks the crystal's symmetry. For 107 bulk crystals with that warning, the HSE06 gaps were within 0.1 eV of VASP's. Its effect on the slabs is untested.", "warnings": ["Nothing tests how far the two crystals would react in time, or whether this interface could be grown. Other faces, endings or oxygen contents can give very different values."], "caution": "Some of these results are doubtful; see the notes after them.", "substrate": {"formula": "PtAs2", "space_group": "Pa-3", "lattice_lengths_A": [5.996, 5.996, 5.996], "face": "(100)", "cells_in_the_ending": 1, "outer_planes_before_relaxing": "As₂, Pt₂ at 0.7 Å, As₂ at 1.4 Å, As₂ at 3.0 Å", "on_the_relaxed_bare_face": "each element's outermost atom lies at a depth of 0.0 Å for As and 0.8 Å for Pt", "hse06_gap_eV": 0.64, "r2scan_rvv10_gap_without_spin_orbit_coupling_eV": 0.44, "spin_orbit_coupling_included": true, "bare_ionisation_energy_eV": 5.54, "bare_electron_affinity_eV": 4.9}, "film": {"formula": "HgF2", "space_group": "Fm-3m", "lattice_lengths_A": [5.54, 5.54, 5.54], "face": "(100)", "cells_in_the_ending": 1, "outer_planes_before_relaxing": "F, Hg at 1.4 Å, F₂ at 2.8 Å (the cut goes through a plane of F₂, and leaves it partly filled, with F)", "on_the_relaxed_bare_face": "each element's outermost atom lies at a depth of 0.0 Å for F and 0.8 Å for Hg", "note": "The lattice lengths are the unstrained crystal's, and the bare levels the strained film's.", "hse06_gap_eV": 2.48, "r2scan_rvv10_gap_without_spin_orbit_coupling_eV": 1.44, "spin_orbit_coupling_included": true, "bare_ionisation_energy_eV": 9.19, "bare_electron_affinity_eV": 6.71}, "fit": "5 cells of HgF₂(100) on 2 of PtAs₂(100), with [031] along [011], in 71.9 Å² and 216 atoms; the film is strained by −3.2% and −3.2% in the plane and +3.4% along its normal", "values": {"valence_offset_eV": -1.74, "conduction_offset_eV": 0.1, "work_of_separation_J_per_m2": 1.75, "shortest_distance_across_A": 1.79, "interface_dipole_eV": 1.91, "alignment": "between types I and II, as the two conduction edges are nearly level"}, "standard_errors": {"valence_offset_eV": 0.2, "conduction_offset_eV": 0.2, "interface_dipole_eV": 0.2}, "definitions": {"valence_offset_eV": "The film's valence edge less the substrate's.", "conduction_offset_eV": "The film's conduction edge less the substrate's.", "work_of_separation_J_per_m2": "The energy to part the interface into two relaxed slabs, with the film still strained.", "shortest_distance_across_A": "The shortest distance between an atom of the substrate and one of the film.", "interface_dipole_eV": "How far joining raises the film's levels against the substrate's, from where a common vacuum level puts them.", "standard_errors": "Rough allowances for tied endings, a field in a slab, charge in r²SCAN's bands or a semimetal's gap on the k-mesh. They aren't statistical, and leave out the method's own error."}, "search": ["the learned potential PET-MAD, with D3's dispersion, relaxed 32 placings, and has a work of separation of 1.91 J/m² for this one", "PtAs₂ ends, before relaxing and in one cell of its face, in As₂, Pt₂ at 0.7 Å, As₂ at 1.4 Å, As₂ at 3.0 Å", "HgF₂ ends, before relaxing and in one cell of its face, in F, Hg at 1.4 Å, F₂ at 2.8 Å (the cut goes through a plane of F₂, and leaves it partly filled, with F)"], "other_endings": [], "bonding": "shortest distance across 1.79 Å (F–As, the film's atom first); contacts within 1.17 times their covalent radii and 0.7 Å of both atoms' shortest: F–As 2.8 per nm² at 1.79–1.80 Å, F–Pt 4.2 per nm² at 2.14–2.19 Å, Hg–As 2.8 per nm² at 2.47–2.48 Å, Hg–Pt 1.4 per nm² at 2.72 Å", "structure": {"cell_A": [[5.996, 5.996, 0.0], [-5.996, 5.996, 0.0], [0.0, 0.0, 60.48]], "symbols": "As As Pt Pt As As As As Pt Pt As As As As Pt Pt As As As As Pt Pt As As As As Pt Pt As As As As Pt Pt As As As As Pt Pt As As As As Pt Pt As As As As Pt Pt As As As As Pt Pt As As As As Pt Pt As As As As Pt Pt As As As As Pt Pt As As As As Pt Pt As As As As Pt Pt As As As As Pt Pt As As F Hg F F Hg F F Hg F F Hg F F Hg F F Hg F F Hg F F Hg F F Hg F F Hg F F Hg F F Hg F F Hg F F Hg F F Hg F F Hg F F Hg F F Hg F F Hg F F Hg F F Hg F F Hg F F Hg F F Hg F F Hg F F Hg F F Hg F F Hg F F Hg F F Hg F F Hg F F Hg F F Hg F F Hg F F Hg F F Hg F F Hg F F Hg F F Hg F F Hg F", "substrate_atoms": 96, "positions_from_the_learned_potential_A": [[3.76, 3.82, 7.26], [-0.77, 6.82, 7.26], [-0.06, 3.02, 8.04], [-2.94, 6.02, 8.04], [2.29, 2.33, 8.5], [0.7, 5.33, 8.5], [3.7, 5.29, 10.26], [-0.71, 8.29, 10.25], [0.01, 11.99, 10.9], [2.99, 2.99, 10.9], [-3.71, 6.7, 11.59], [0.71, 3.7, 11.59], [3.7, 3.7, 13.2], [-0.7, 6.69, 13.2], [-0.0, 3.0, 13.9], [-3.0, 6.0, 13.9], [2.3, 2.3, 14.6], [0.7, 5.3, 14.6], [3.7, 5.3, 16.2], [-0.7, 8.3, 16.2], [0.0, 0.0, 16.9], [3.0, 3.0, 16.9], [-3.7, 6.69, 17.6], [0.7, 3.7, 17.6], [3.7, 3.7, 19.2], [-0.7, 6.69, 19.2], [-0.0, 3.0, 19.9], [-3.0, 6.0, 19.9], [2.3, 2.3, 20.59], [0.7, 5.3, 20.59], [3.7, 5.3, 22.2], [-0.7, 8.3, 22.2], [0.0, 0.0, 22.89], [3.0, 3.0, 22.89], [-3.7, 6.69, 23.59], [0.7, 3.7, 23.59], [-2.3, 9.69, 25.18], [-0.71, 6.71, 25.18], [-0.01, 3.0, 25.91], [-2.99, 5.99, 25.91], [2.31, 2.31, 26.56], [0.69, 5.31, 26.53], [3.74, 5.22, 28.15], [-0.72, 8.22, 28.16], [-5.97, 5.98, 28.75], [-2.99, 8.94, 28.79], [-3.74, 6.71, 29.53], [0.79, 3.72, 29.51], [-2.23, 3.82, 7.26], [-0.77, 0.82, 7.26], [-0.06, 9.02, 8.04], [3.06, 6.02, 8.04], [2.29, 8.33, 8.5], [-5.29, 5.33, 8.5], [-2.3, 5.29, 10.26], [-0.71, 2.29, 10.25], [0.01, 5.99, 10.9], [2.99, 8.99, 10.9], [2.29, 6.7, 11.59], [0.71, 9.7, 11.59], [-2.3, 3.7, 13.2], [5.3, 6.69, 13.2], [-0.0, 8.99, 13.9], [3.0, 6.0, 13.9], [2.3, 8.3, 14.6], [0.7, 11.29, 14.6], [-2.3, 5.3, 16.2], [-0.7, 2.3, 16.2], [-0.0, 6.0, 16.9], [3.0, 8.99, 16.9], [2.3, 6.69, 17.6], [0.7, 9.69, 17.6], [-2.3, 3.7, 19.2], [5.3, 6.69, 19.2], [-0.0, 8.99, 19.9], [3.0, 6.0, 19.9], [2.3, 8.3, 20.59], [0.7, 11.29, 20.59], [-2.3, 5.3, 22.2], [-0.7, 2.3, 22.2], [-0.0, 6.0, 22.89], [3.0, 8.99, 22.89], [2.3, 6.69, 23.59], [0.7, 9.69, 23.59], [-2.29, 3.71, 25.19], [-0.71, 0.72, 25.18], [0.0, 9.0, 25.9], [3.0, 6.0, 25.89], [2.32, 8.31, 26.58], [-5.3, 5.33, 26.53], [-2.31, 5.23, 28.24], [-0.69, 2.28, 28.24], [0.01, 5.92, 28.75], [3.01, 8.93, 28.94], [2.24, 6.67, 29.37], [0.76, 9.74, 29.35], [-2.08, 6.96, 53.22], [-2.69, 8.72, 52.12], [-0.85, 9.23, 50.76], [-2.05, 6.83, 50.54], [-0.26, 7.44, 49.22], [-2.06, 6.85, 47.79], [-0.86, 9.25, 47.79], [-2.65, 8.65, 46.36], [-0.86, 9.25, 44.92], [-2.06, 6.85, 44.92], [-0.26, 7.45, 43.49], [-2.06, 6.85, 42.06], [-0.86, 9.25, 42.06], [-2.65, 8.65, 40.63], [-0.86, 9.25, 39.2], [-2.06, 6.85, 39.2], [-0.26, 7.45, 37.76], [-2.07, 6.83, 36.33], [-0.85, 9.25, 36.34], [-2.69, 8.64, 34.99], [-0.88, 9.28, 33.58], [-2.09, 6.88, 33.51], [-0.2, 7.5, 32.35], [-2.26, 9.34, 30.79], [2.71, 4.56, 53.22], [2.11, 6.33, 52.12], [3.94, 6.84, 50.76], [2.74, 4.43, 50.54], [4.54, 5.05, 49.22], [2.74, 4.45, 47.79], [3.94, 6.85, 47.79], [2.14, 6.25, 46.36], [3.94, 6.85, 44.92], [2.74, 4.45, 44.92], [4.54, 5.05, 43.49], [2.74, 4.45, 42.06], [3.94, 6.85, 42.06], [2.14, 6.25, 40.63], [3.94, 6.85, 39.2], [2.74, 4.45, 39.2], [4.54, 5.05, 37.76], [2.73, 4.47, 36.31], [3.95, 6.85, 36.33], [2.16, 6.28, 34.89], [3.92, 6.85, 33.47], [2.66, 4.39, 33.44], [4.47, 5.05, 32.22], [2.34, 6.21, 31.11], [-5.68, 5.76, 53.22], [-0.29, 1.53, 52.12], [1.54, 2.04, 50.76], [0.35, 11.62, 50.54], [-3.86, 6.25, 49.22], [0.34, 11.64, 47.79], [1.54, 2.05, 47.79], [-0.26, 1.45, 46.36], [1.54, 2.05, 44.92], [0.34, 11.64, 44.92], [-3.85, 6.25, 43.49], [0.34, 11.64, 42.06], [1.54, 2.05, 42.06], [-0.26, 1.45, 40.63], [1.54, 2.05, 39.2], [0.34, 11.64, 39.2], [-3.85, 6.25, 37.76], [-5.64, 5.65, 36.28], [1.5, 2.05, 36.32], [-0.29, 1.43, 34.88], [1.51, 2.04, 33.45], [-5.58, 5.64, 33.38], [-3.79, 6.27, 31.99], [5.34, 6.53, 30.72], [-0.88, 3.36, 53.22], [-1.49, 5.13, 52.12], [0.34, 5.64, 50.76], [-0.85, 3.23, 50.54], [0.94, 3.85, 49.22], [-0.86, 3.25, 47.79], [0.34, 5.65, 47.79], [-1.46, 5.05, 46.36], [0.34, 5.65, 44.92], [-0.86, 3.25, 44.92], [0.94, 3.85, 43.49], [-0.86, 3.25, 42.06], [0.34, 5.65, 42.06], [-1.46, 5.05, 40.63], [0.34, 5.65, 39.2], [-0.86, 3.25, 39.2], [0.94, 3.85, 37.76], [-0.85, 3.25, 36.28], [0.35, 5.66, 36.28], [-1.46, 5.02, 34.9], [0.36, 5.54, 33.46], [-0.95, 3.2, 33.32], [0.91, 3.75, 32.01], [-0.87, 6.22, 30.72], [1.52, 8.16, 53.22], [0.91, 9.92, 52.12], [-3.25, 4.44, 50.76], [1.55, 8.03, 50.54], [3.34, 8.64, 49.22], [1.54, 8.05, 47.79], [-3.25, 4.45, 47.79], [0.94, 9.85, 46.36], [-3.25, 4.45, 44.92], [1.54, 8.05, 44.92], [3.34, 8.65, 43.49], [1.54, 8.05, 42.06], [-3.25, 4.45, 42.06], [0.94, 9.85, 40.63], [-3.25, 4.45, 39.2], [1.54, 8.05, 39.2], [3.34, 8.65, 37.76], [1.55, 8.06, 36.28], [-3.24, 4.45, 36.3], [1.0, 9.87, 34.9], [-3.21, 4.51, 33.33], [1.64, 8.14, 33.35], [-2.46, 2.98, 31.59], [0.49, 9.63, 31.14]], "relaxed_positions_A": [[3.76, 3.82, 7.26], [-0.77, 6.82, 7.26], [-0.06, 3.02, 8.04], [-2.94, 6.02, 8.04], [2.29, 2.33, 8.5], [0.7, 5.33, 8.5], [3.7, 5.29, 10.26], [-0.71, 8.29, 10.25], [0.01, 11.99, 10.9], [2.99, 2.99, 10.9], [-3.71, 6.7, 11.59], [0.71, 3.7, 11.59], [3.7, 3.7, 13.2], [-0.7, 6.69, 13.2], [0.0, 3.0, 13.9], [-3.0, 6.0, 13.9], [2.3, 2.3, 14.6], [0.7, 5.3, 14.6], [3.7, 5.3, 16.2], [-0.7, 8.3, 16.2], [0.0, 0.0, 16.9], [3.0, 3.0, 16.9], [-3.7, 6.69, 17.6], [0.7, 3.7, 17.6], [3.7, 3.7, 19.2], [-0.7, 6.69, 19.2], [0.0, 3.0, 19.9], [-3.0, 6.0, 19.9], [2.3, 2.3, 20.59], [0.7, 5.3, 20.59], [3.7, 5.3, 22.2], [-0.7, 8.3, 22.2], [0.0, 0.0, 22.89], [3.0, 3.0, 22.89], [-3.7, 6.69, 23.59], [0.7, 3.7, 23.59], [-2.29, 9.7, 25.18], [-0.71, 6.7, 25.18], [0.0, 3.0, 25.92], [-3.0, 5.99, 25.92], [2.31, 2.3, 26.57], [0.7, 5.3, 26.53], [3.73, 5.23, 28.17], [-0.72, 8.21, 28.19], [-5.97, 5.98, 28.76], [-2.98, 8.95, 28.8], [-3.72, 6.72, 29.53], [0.8, 3.73, 29.53], [-2.23, 3.82, 7.26], [-0.77, 0.82, 7.26], [-0.06, 9.02, 8.04], [3.06, 6.02, 8.04], [2.29, 8.33, 8.5], [-5.29, 5.33, 8.5], [-2.3, 5.29, 10.26], [-0.71, 2.29, 10.25], [0.01, 5.99, 10.9], [2.99, 8.99, 10.9], [2.29, 6.7, 11.59], [0.71, 9.7, 11.59], [-2.3, 3.7, 13.2], [5.3, 6.69, 13.2], [0.0, 8.99, 13.9], [3.0, 6.0, 13.9], [2.3, 8.3, 14.6], [0.7, 11.29, 14.6], [-2.3, 5.3, 16.2], [-0.7, 2.3, 16.2], [0.0, 6.0, 16.9], [3.0, 8.99, 16.9], [2.3, 6.69, 17.6], [0.7, 9.69, 17.6], [-2.3, 3.7, 19.2], [5.3, 6.69, 19.2], [0.0, 8.99, 19.9], [3.0, 6.0, 19.9], [2.3, 8.3, 20.59], [0.7, 11.29, 20.59], [-2.3, 5.3, 22.2], [-0.7, 2.3, 22.2], [0.0, 6.0, 22.89], [3.0, 8.99, 22.89], [2.3, 6.69, 23.59], [0.7, 9.69, 23.59], [-2.29, 3.7, 25.19], [-0.71, 0.72, 25.18], [0.01, 8.99, 25.9], [3.0, 6.0, 25.89], [2.33, 8.3, 26.57], [-5.3, 5.31, 26.53], [-2.3, 5.24, 28.24], [-0.68, 2.3, 28.26], [0.01, 5.93, 28.76], [3.03, 8.94, 28.93], [2.25, 6.7, 29.36], [0.78, 9.74, 29.32], [-2.09, 6.97, 53.2], [-2.69, 8.74, 52.09], [-0.86, 9.25, 50.74], [-2.06, 6.84, 50.52], [-0.26, 7.46, 49.2], [-2.06, 6.86, 47.76], [-0.86, 9.26, 47.76], [-2.66, 8.66, 46.33], [-0.86, 9.26, 44.9], [-2.06, 6.86, 44.9], [-0.26, 7.46, 43.47], [-2.06, 6.86, 42.04], [-0.86, 9.26, 42.04], [-2.66, 8.66, 40.6], [-0.86, 9.26, 39.17], [-2.06, 6.86, 39.17], [-0.26, 7.46, 37.74], [-2.06, 6.85, 36.32], [-0.85, 9.26, 36.32], [-2.71, 8.66, 34.97], [-0.88, 9.3, 33.58], [-2.12, 6.89, 33.52], [-0.24, 7.53, 32.33], [-2.25, 9.31, 30.84], [2.71, 4.57, 53.2], [2.1, 6.34, 52.09], [3.94, 6.85, 50.74], [2.74, 4.44, 50.52], [4.53, 5.06, 49.2], [2.74, 4.46, 47.76], [3.94, 6.86, 47.76], [2.14, 6.26, 46.33], [3.94, 6.86, 44.9], [2.74, 4.46, 44.9], [4.53, 5.06, 43.47], [2.74, 4.46, 42.04], [3.94, 6.86, 42.04], [2.14, 6.26, 40.6], [3.94, 6.86, 39.17], [2.74, 4.46, 39.17], [4.53, 5.06, 37.74], [2.72, 4.48, 36.29], [3.94, 6.86, 36.3], [2.15, 6.29, 34.85], [3.91, 6.9, 33.41], [2.62, 4.39, 33.41], [4.46, 5.05, 32.22], [2.34, 6.22, 31.09], [-5.68, 5.77, 53.2], [-0.29, 1.54, 52.09], [1.54, 2.05, 50.74], [0.34, 11.64, 50.52], [-3.86, 6.26, 49.2], [0.34, 11.66, 47.76], [1.54, 2.06, 47.76], [-0.26, 1.46, 46.33], [1.54, 2.06, 44.9], [0.34, 11.66, 44.9], [-3.86, 6.26, 43.47], [0.34, 11.66, 42.04], [1.54, 2.06, 42.04], [-0.26, 1.46, 40.6], [1.54, 2.06, 39.17], [0.34, 11.66, 39.17], [-3.86, 6.26, 37.74], [-5.65, 5.65, 36.27], [1.5, 2.05, 36.31], [-0.31, 1.45, 34.87], [1.48, 2.05, 33.43], [-5.58, 5.66, 33.36], [-3.8, 6.29, 31.98], [5.36, 6.54, 30.72], [-0.89, 3.38, 53.2], [-1.49, 5.14, 52.09], [0.34, 5.65, 50.74], [-0.86, 3.24, 50.52], [0.93, 3.86, 49.2], [-0.86, 3.26, 47.76], [0.34, 5.66, 47.76], [-1.46, 5.06, 46.33], [0.34, 5.66, 44.9], [-0.86, 3.26, 44.9], [0.94, 3.86, 43.47], [-0.86, 3.26, 42.04], [0.34, 5.66, 42.04], [-1.46, 5.06, 40.6], [0.34, 5.66, 39.17], [-0.86, 3.26, 39.17], [0.94, 3.86, 37.74], [-0.87, 3.27, 36.28], [0.35, 5.68, 36.27], [-1.47, 5.04, 34.89], [0.33, 5.56, 33.43], [-0.95, 3.23, 33.37], [0.86, 3.75, 32.0], [-0.87, 6.19, 30.75], [1.51, 8.17, 53.2], [0.91, 9.94, 52.09], [-3.26, 4.45, 50.74], [1.54, 8.04, 50.52], [3.33, 8.66, 49.2], [1.54, 8.06, 47.76], [-3.26, 4.46, 47.76], [0.94, 9.86, 46.33], [-3.26, 4.46, 44.9], [1.54, 8.06, 44.9], [3.34, 8.66, 43.47], [1.54, 8.06, 42.04], [-3.26, 4.46, 42.04], [0.94, 9.86, 40.6], [-3.26, 4.46, 39.17], [1.54, 8.06, 39.17], [3.34, 8.66, 37.74], [1.54, 8.07, 36.26], [-3.25, 4.46, 36.3], [1.01, 9.88, 34.88], [-3.21, 4.54, 33.31], [1.62, 8.15, 33.33], [-2.45, 2.98, 31.6], [0.51, 9.66, 31.09]], "largest_force_eV_per_A": 0.053}, "notes_on_the_results": {"warnings": ["The slab of PtAs₂ carries a field, by which its levels are put 0.27 eV lower at the interface than in its middle. The values are less sure for that.", "Alone, the slab of PtAs₂ has states deep in its gap, as a face that isn't fully reconstructed does. Its bare levels, the dipole and the work may therefore be far from a real surface's, and so may the line-up where the crystals hardly bond.", "The slab of HgF₂ carries a field, by which its levels are put 0.23 eV lower at the interface than in its middle. The values are less sure for that.", "HgF₂'s bare levels, and so the dipole, are those of its partly filled plane, and may be far from a real surface's. So may the line-up, where the crystals hardly bond.", "In r²SCAN's narrower gaps the two crystals' bands overlap, so charge that passes between them may make the offsets too small.", "The joined cell has rearranged, moving an atom of F in HgF₂ by 2.7 Å, and another search could end elsewhere.", "The crystals have begun to react or mix, and the values include that. These atoms have lost at least half of their shortest bonds to their own crystal, and are bonded to the other: 2 F of HgF₂ (from Hg to Pt).", "Alone, the slab of HgF₂ has rearranged, moving an atom of F by 2.5 Å. Its bare levels are that slab's, and the work is measured against it.", "The comparison with measurements had no search of the whole zone, and took every spin–orbit shift from r²SCAN, so it doesn't test how the edges of PtAs₂ are found here."]}, "run_times": ["structure search with the learned potential PET-MAD and D3 (216 atoms): 939 s on 16 vCPUs (AMD EPYC).", "r²SCAN+rVV10 potentials and edges of a bulk crystal in our DFT code, 2 runs (3 to 12 atoms): 5 to 6 s each on 16 vCPUs (AMD EPYC).", "HSE06 band edges of a bulk crystal in our DFT code, 2 runs (3 to 12 atoms): 7 to 10 s each on 16 vCPUs (AMD EPYC).", "r²SCAN+rVV10 relaxation of a slab in our DFT code, 3 runs (96 to 216 atoms): 172 to 1,035 s each on 16 vCPUs (AMD EPYC, Intel Xeon).", "r²SCAN+rVV10 single point of a slab in our DFT code (216 atoms): 874 s on 60 vCPUs (AMD EPYC).", "r²SCAN+rVV10 single point of a slab in our DFT code, 2 runs (96 to 120 atoms): 173 to 420 s each on 16 vCPUs (AMD EPYC, Intel Xeon).", "HSE06 band edges of PtAs₂, at listed points and over the zone, in our DFT code (12 atoms): 17 s on 16 vCPUs (AMD EPYC).", "HSE06 band edges of HgF₂, at listed points and over the zone, in our DFT code (3 atoms): 9 s on 16 vCPUs (AMD EPYC)."]}